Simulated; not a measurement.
{"material": "P2₁/c As₂S₃(010) on I-42d AgInS₂(110)", "family": "junctions of semiconductors and insulators", "design": {"substrate": "AgInS2", "film": "As2S3", "fit": 1}, "method": "One abrupt interface between two stoichiometric slabs in vacuum, at 0 K, with the film strained to the substrate. Indices are on the axes of each space group's standard setting. Each crystal was relaxed beforehand in r²SCAN+rVV10 in VASP. The learned potential PET-MAD ranked its faces and endings, and with D3 chose the arrangement, and but for magnetic metals and some other magnets set the film's thinning and inner displacements and each slab's far face, which DFT holds as they are. r²SCAN+rVV10 in our DFT code (PAW, 480 eV, dipole correction) relaxed up to 6 Å on each side of the interface, and the same atoms of each slab alone, for up to three pairs of endings. The values are those of the pair with the highest work of separation less the cost of its two cuts, which is the potential's less what the bare slabs gain in DFT. Band edges are those of the unstrained bulk crystals in HSE06, plus any spin–orbit shift from r²SCAN in VASP, lined up by the atoms' potentials in each slab's middle, and followed to the interface along any field there.", "check_against_measurements": {"summary": "The valence offsets were compared with published measurements on 103 pairs, whatever face was measured, and the conduction offsets on 40, many of them derived from measured gaps. They were 0.91 and 0.93 eV off (root mean square). Half of the valence offsets were within 0.38 eV, but 19 missed by over 1 eV, and the worst by 3.9 eV. Sorted afterwards, those with a face that is said to be made neutral by a partly filled plane, or with a warning of a field, did no better than predicting no change, and those with a gap of over 6 eV were about 1.2 eV off. The work and the dipole are unchecked. About a fifth of the library was added after this comparison: most of its magnets, ordered alloys and semimetals, every crystal of over 24 atoms, and those with Pr, Nd or a noble gas.", "properties": {"valence offset": {"bar": "missed, with a mean error in a change of 0.92 eV, against a bar of 0.35 and 1.76 for predicting no change", "least_change_taken_as_resolved": "0.95 eV"}, "conduction offset": {"bar": "missed, with a mean error in a change of 0.70 eV, against a bar of 0.35 and 1.42 for predicting no change", "least_change_taken_as_resolved": "0.95 eV"}}}, "known_limit": "Our DFT code often warns that a k-mesh, which is shifted off Γ, lacks the crystal's symmetry. For 107 bulk crystals with that warning, the HSE06 gaps were within 0.1 eV of VASP's. Its effect on the slabs is untested.", "warnings": ["Nothing tests how far the two crystals would react in time, or whether this interface could be grown. Other faces, endings or oxygen contents can give very different values."], "substrate": {"formula": "AgInS2", "space_group": "I-42d", "lattice_lengths_A": [5.877, 5.877, 11.228], "face": "(110)", "cells_in_the_ending": 1, "outer_planes_before_relaxing": "AgInS₂, AgInS₂ at 2.1 Å", "on_the_relaxed_bare_face": "each element's outermost atom lies at a depth of 0.0 Å for S, 1.0 Å for In and 1.0 Å for Ag", "hse06_gap_eV": 1.45, "r2scan_rvv10_gap_without_spin_orbit_coupling_eV": 0.78, "spin_orbit_coupling_included": true, "bare_ionisation_energy_eV": 6.35, "bare_electron_affinity_eV": 4.9}, "film": {"formula": "As2S3", "space_group": "P2_1/c", "lattice_lengths_A": [4.258, 9.609, 12.206], "face": "(010)", "cells_in_the_ending": 1, "outer_planes_before_relaxing": "S₂, As₂S at 0.9 Å, As₂S at 2.0 Å, S₂ at 2.7 Å", "on_the_relaxed_bare_face": "each element's outermost atom lies at a depth of 0.0 Å for S and 0.7 Å for As", "note": "The lattice lengths are the unstrained crystal's, and the bare levels the strained film's.", "hse06_gap_eV": 2.7, "r2scan_rvv10_gap_without_spin_orbit_coupling_eV": 2.06, "spin_orbit_coupling_included": true, "bare_ionisation_energy_eV": 6.23, "bare_electron_affinity_eV": 3.53}, "fit": "2 cells of As₂S₃(010) on 2 of AgInS₂(110), with [100] along [1-10], in 93.3 Å² and 168 atoms; the film is strained by −1.9% and −2.7% in the plane and +1.7% along its normal", "values": {"valence_offset_eV": -0.57, "conduction_offset_eV": 0.68, "work_of_separation_J_per_m2": 0.34, "shortest_distance_across_A": 2.81, "interface_dipole_eV": -0.69, "alignment": "straddling (type I), with the lower conduction edge in AgInS₂ and the higher valence edge in AgInS₂"}, "standard_errors": {}, "definitions": {"valence_offset_eV": "The film's valence edge less the substrate's.", "conduction_offset_eV": "The film's conduction edge less the substrate's.", "work_of_separation_J_per_m2": "The energy to part the interface into two relaxed slabs, with the film still strained.", "shortest_distance_across_A": "The shortest distance between an atom of the substrate and one of the film.", "interface_dipole_eV": "How far joining raises the film's levels against the substrate's, from where a common vacuum level puts them."}, "search": ["the learned potential PET-MAD, with D3's dispersion, relaxed 32 placings, and has a work of separation of 0.35 J/m² for this one", "AgInS₂ ends, before relaxing and in one cell of its face, in AgInS₂, AgInS₂ at 2.1 Å", "As₂S₃ ends, before relaxing and in one cell of its face, in S₂, As₂S at 0.9 Å, As₂S at 2.0 Å, S₂ at 2.7 Å"], "other_endings": [], "bonding": "shortest distance across 2.81 Å (S–In, the film's atom first); contacts within 1.17 times their covalent radii and 0.7 Å of both atoms' shortest: S–In 1.1 per nm² at 2.81 Å", "structure": {"cell_A": [[4.945, 6.68, 0.0], [-9.025, 6.68, 0.0], [0.0, 0.0, 56.0]], "symbols": "S Ag In S S Ag In S S Ag In S S Ag In S S Ag In S S Ag In S S Ag In S S Ag In S S Ag In S S Ag In S S Ag In S S Ag In S S Ag In S S Ag In S S Ag In S S Ag In S S Ag In S S Ag In S S Ag In S S Ag In S S Ag In S S Ag In S S S As As S S As As S S S S As As S S As As S S S S As As S S As As S S S S As As S S As As S S S S As As S S As As S S S S As As S S As As S S S S As As S S As As S S S S As As S S As As S S", "substrate_atoms": 88, "positions_from_the_learned_potential_A": [[-6.69, 7.44, 7.53], [-6.33, 9.62, 8.58], [-1.61, 6.46, 8.54], [-4.12, 10.8, 8.04], [-3.26, 7.44, 10.06], [-5.82, 6.83, 9.81], [-3.05, 9.9, 10.06], [1.25, 4.23, 10.17], [-4.2, 10.78, 12.09], [-2.02, 6.64, 12.16], [2.47, 3.36, 12.14], [-6.62, 7.55, 12.15], [1.37, 4.21, 14.17], [-3.06, 10.02, 14.22], [-5.53, 6.68, 14.22], [-3.19, 7.48, 14.26], [-6.69, 7.48, 16.25], [2.47, 3.34, 16.29], [-2.04, 6.68, 16.29], [-4.16, 10.89, 16.34], [-3.14, 7.55, 18.33], [-5.53, 6.68, 18.37], [-3.06, 10.02, 18.37], [1.32, 4.14, 18.42], [-4.21, 10.82, 20.41], [-2.04, 6.68, 20.45], [2.47, 3.34, 20.45], [-6.64, 7.55, 20.49], [1.37, 4.21, 22.49], [-3.06, 10.02, 22.53], [-5.53, 6.68, 22.53], [-3.19, 7.48, 22.57], [-6.66, 7.48, 24.59], [-6.47, 10.02, 24.58], [-2.09, 6.69, 24.63], [-4.08, 10.89, 24.69], [-3.23, 7.56, 26.66], [-5.75, 6.84, 26.89], [-3.01, 10.02, 26.75], [1.39, 4.25, 26.67], [-4.23, 10.77, 28.79], [-3.88, 13.18, 28.25], [-6.55, 9.93, 28.62], [-6.75, 7.56, 29.06], [0.29, 7.44, 7.53], [0.65, 9.62, 8.58], [-8.59, 6.46, 8.54], [-2.08, 4.12, 8.04], [3.72, 7.44, 10.06], [1.16, 6.83, 9.81], [-1.01, 3.22, 10.06], [-0.79, 10.91, 10.17], [-2.16, 4.1, 12.09], [-4.05, 13.32, 12.16], [-4.51, 3.36, 12.14], [0.36, 7.55, 12.15], [-5.62, 4.21, 14.17], [-1.02, 3.34, 14.22], [1.45, 6.68, 14.22], [3.79, 7.48, 14.26], [0.3, 7.48, 16.25], [-4.51, 3.34, 16.29], [4.94, 6.68, 16.29], [-2.12, 4.21, 16.34], [-1.1, 0.87, 18.33], [1.45, 6.68, 18.37], [-1.02, 3.34, 18.37], [-0.72, 10.82, 18.42], [-2.17, 4.14, 20.41], [-0.0, 0.0, 20.45], [0.43, 10.02, 20.45], [0.35, 7.55, 20.49], [-5.62, 4.21, 22.49], [-1.02, 3.34, 22.53], [1.45, 6.68, 22.53], [3.79, 7.48, 22.57], [0.22, 7.58, 24.48], [-4.59, 3.47, 24.73], [-9.0, 6.69, 24.59], [-2.14, 4.23, 24.62], [-1.2, 0.93, 26.52], [1.18, 6.9, 26.65], [-0.92, 3.39, 26.61], [-5.65, 4.23, 26.9], [-1.94, 4.24, 28.65], [-1.49, 6.74, 28.27], [-4.12, 3.15, 28.55], [0.73, 7.5, 28.98], [-5.49, 9.3, 48.47], [-0.38, 5.51, 48.36], [-5.07, 7.17, 47.81], [-2.55, 5.27, 47.69], [0.25, 2.29, 47.41], [-3.03, 7.3, 46.76], [-8.29, 6.94, 46.46], [-1.77, 2.14, 46.38], [-6.13, 7.19, 45.83], [-2.2, 4.28, 45.68], [0.78, 2.46, 43.61], [-4.24, 6.17, 43.42], [0.38, 4.59, 42.87], [-2.11, 6.45, 42.72], [-7.36, 6.11, 42.61], [-1.61, 4.44, 41.74], [-7.85, 8.11, 41.62], [-5.37, 6.25, 41.48], [-0.96, 1.16, 40.93], [-4.98, 4.13, 40.73], [-5.32, 9.43, 38.73], [-0.31, 5.71, 38.52], [-4.92, 7.31, 37.99], [-2.45, 5.44, 37.83], [0.34, 2.45, 37.72], [-2.94, 7.45, 36.85], [-8.19, 7.12, 36.74], [-1.64, 2.3, 36.58], [-6.06, 7.39, 36.04], [-2.03, 4.42, 35.84], [0.88, 2.57, 33.82], [-4.18, 6.25, 33.65], [0.5, 4.62, 33.02], [-2.02, 6.51, 33.04], [-7.25, 6.21, 32.65], [-1.56, 4.46, 32.09], [-7.77, 8.22, 31.75], [-5.19, 6.4, 31.64], [-0.91, 1.25, 31.08], [-4.89, 4.17, 31.0], [-7.96, 5.96, 48.47], [-2.86, 2.17, 48.36], [-2.6, 10.51, 47.81], [-0.07, 8.61, 47.69], [2.72, 5.63, 47.41], [-0.56, 10.64, 46.76], [-5.82, 10.28, 46.46], [0.7, 5.48, 46.38], [-3.65, 10.53, 45.83], [0.27, 7.62, 45.68], [3.25, 5.8, 43.61], [-1.76, 9.51, 43.42], [2.85, 7.93, 42.87], [0.37, 9.79, 42.72], [-4.89, 9.45, 42.61], [0.86, 7.78, 41.74], [-5.38, 11.45, 41.62], [-2.9, 9.59, 41.48], [1.51, 4.5, 40.93], [-2.5, 7.47, 40.73], [-7.79, 6.09, 38.73], [-2.79, 2.37, 38.52], [-2.45, 10.65, 37.99], [0.02, 8.78, 37.83], [2.81, 5.79, 37.72], [-5.41, 4.11, 36.85], [-5.72, 10.46, 36.74], [0.83, 5.64, 36.58], [-3.58, 10.73, 36.04], [0.44, 7.76, 35.84], [3.37, 5.82, 33.77], [-1.73, 9.6, 33.64], [3.0, 7.98, 33.11], [0.43, 9.85, 33.06], [-4.82, 9.51, 32.63], [0.92, 7.82, 32.2], [-5.19, 11.57, 31.75], [-2.76, 9.63, 31.62], [1.68, 4.66, 30.94], [-2.39, 7.46, 31.0]], "relaxed_positions_A": [[-6.69, 7.44, 7.53], [-6.33, 9.62, 8.58], [-1.61, 6.46, 8.54], [-4.12, 10.8, 8.04], [-3.26, 7.44, 10.06], [-5.82, 6.83, 9.81], [-3.05, 9.9, 10.06], [1.25, 4.23, 10.17], [-4.2, 10.78, 12.09], [-2.02, 6.64, 12.16], [2.47, 3.36, 12.14], [-6.62, 7.55, 12.15], [1.37, 4.21, 14.17], [-3.06, 10.02, 14.22], [-5.53, 6.68, 14.22], [-3.19, 7.48, 14.26], [-6.69, 7.48, 16.25], [2.47, 3.34, 16.29], [-2.04, 6.68, 16.29], [-4.16, 10.89, 16.34], [-3.14, 7.55, 18.33], [-5.53, 6.68, 18.37], [-3.06, 10.02, 18.37], [1.32, 4.14, 18.42], [-4.21, 10.82, 20.41], [-2.04, 6.68, 20.45], [2.47, 3.34, 20.45], [-6.64, 7.55, 20.49], [1.37, 4.21, 22.49], [-3.06, 10.02, 22.53], [-5.53, 6.68, 22.53], [-3.19, 7.48, 22.57], [-6.65, 7.47, 24.6], [-6.46, 10.01, 24.55], [-2.09, 6.69, 24.62], [-4.08, 10.89, 24.69], [-3.22, 7.55, 26.67], [-5.7, 6.83, 26.9], [-3.01, 10.02, 26.75], [1.39, 4.24, 26.65], [-4.24, 10.75, 28.81], [-3.94, 13.19, 28.34], [-6.54, 9.88, 28.57], [-6.77, 7.54, 29.07], [0.29, 7.44, 7.53], [0.65, 9.62, 8.58], [-8.59, 6.46, 8.54], [-2.08, 4.12, 8.04], [3.72, 7.44, 10.06], [1.16, 6.83, 9.81], [-1.01, 3.22, 10.06], [-0.79, 10.91, 10.17], [-2.16, 4.1, 12.09], [-4.05, 13.32, 12.16], [-4.51, 3.36, 12.14], [0.36, 7.55, 12.15], [-5.62, 4.21, 14.17], [-1.02, 3.34, 14.22], [1.45, 6.68, 14.22], [3.79, 7.48, 14.26], [0.3, 7.48, 16.25], [-4.51, 3.34, 16.29], [4.94, 6.68, 16.29], [-2.12, 4.21, 16.34], [-1.1, 0.87, 18.33], [1.45, 6.68, 18.37], [-1.02, 3.34, 18.37], [-0.72, 10.82, 18.42], [-2.17, 4.14, 20.41], [0.0, 0.0, 20.45], [0.43, 10.02, 20.45], [0.35, 7.55, 20.49], [-5.62, 4.21, 22.49], [-1.02, 3.34, 22.53], [1.45, 6.68, 22.53], [3.79, 7.48, 22.57], [0.22, 7.58, 24.49], [-4.58, 3.46, 24.72], [-9.0, 6.69, 24.59], [-2.14, 4.23, 24.62], [-1.19, 0.91, 26.53], [1.2, 6.86, 26.65], [-0.93, 3.37, 26.6], [-5.65, 4.24, 26.9], [-1.94, 4.23, 28.65], [-1.46, 6.71, 28.26], [-4.11, 3.13, 28.5], [0.73, 7.49, 28.97], [-5.49, 9.36, 48.46], [-0.39, 5.57, 48.35], [-5.07, 7.23, 47.8], [-2.55, 5.33, 47.68], [0.25, 2.35, 47.4], [-3.03, 7.36, 46.75], [-8.29, 7.0, 46.45], [-1.77, 2.2, 46.37], [-6.13, 7.25, 45.82], [-2.2, 4.34, 45.67], [0.77, 2.52, 43.61], [-4.24, 6.23, 43.42], [0.38, 4.65, 42.86], [-2.11, 6.5, 42.72], [-7.36, 6.17, 42.6], [-1.61, 4.5, 41.73], [-7.85, 8.17, 41.61], [-5.37, 6.31, 41.47], [-0.96, 1.22, 40.92], [-4.98, 4.19, 40.72], [-5.32, 9.49, 38.73], [-0.32, 5.77, 38.52], [-4.92, 7.37, 37.98], [-2.45, 5.5, 37.83], [0.34, 2.51, 37.71], [-2.94, 7.51, 36.85], [-8.19, 7.18, 36.73], [-1.64, 2.35, 36.58], [-6.06, 7.45, 36.03], [-2.03, 4.48, 35.83], [0.9, 2.56, 33.81], [-4.18, 6.24, 33.66], [0.49, 4.62, 33.03], [-2.02, 6.51, 33.03], [-7.24, 6.21, 32.67], [-1.55, 4.48, 32.07], [-7.76, 8.23, 31.75], [-5.19, 6.38, 31.65], [-0.91, 1.26, 31.07], [-4.89, 4.17, 31.0], [-7.96, 6.02, 48.46], [-2.86, 2.23, 48.35], [-2.6, 10.57, 47.8], [-0.08, 8.67, 47.68], [2.72, 5.69, 47.4], [-0.56, 10.7, 46.75], [-5.82, 10.34, 46.45], [0.7, 5.54, 46.37], [-3.66, 10.59, 45.82], [0.27, 7.68, 45.67], [3.25, 5.86, 43.61], [-1.77, 9.57, 43.42], [2.85, 7.99, 42.86], [0.36, 9.84, 42.72], [-4.89, 9.51, 42.6], [0.86, 7.84, 41.73], [-5.38, 11.51, 41.61], [-2.9, 9.65, 41.47], [1.51, 4.56, 40.92], [-2.51, 7.53, 40.72], [-7.79, 6.15, 38.73], [-2.79, 2.43, 38.52], [-2.45, 10.71, 37.98], [0.02, 8.84, 37.83], [2.81, 5.85, 37.71], [-5.42, 4.17, 36.85], [-5.72, 10.52, 36.73], [0.83, 5.69, 36.58], [-3.59, 10.79, 36.03], [0.44, 7.82, 35.83], [3.37, 5.84, 33.79], [-1.72, 9.6, 33.65], [3.0, 7.99, 33.1], [0.44, 9.85, 33.05], [-4.81, 9.52, 32.68], [0.94, 7.83, 32.18], [-5.22, 11.57, 31.77], [-2.75, 9.63, 31.64], [1.65, 4.63, 30.98], [-2.36, 7.48, 31.0]], "largest_force_eV_per_A": 0.043}, "run_times": ["structure search with the learned potential PET-MAD and D3 (168 atoms): 354 s on 16 vCPUs (AMD EPYC).", "r²SCAN+rVV10 potentials and edges of a bulk crystal in our DFT code, 2 runs (8 to 20 atoms): 7 to 8 s each on 16 vCPUs (AMD EPYC).", "HSE06 band edges of a bulk crystal in our DFT code, 2 runs (8 to 20 atoms): 20 s each on 16 vCPUs (AMD EPYC).", "r²SCAN+rVV10 relaxation of a slab in our DFT code, 3 runs (80 to 168 atoms): 97 to 340 s each on 16 vCPUs (AMD EPYC, Intel Xeon).", "r²SCAN+rVV10 single point of a slab in our DFT code, 3 runs (80 to 168 atoms): 41 to 277 s each on 16 vCPUs (AMD EPYC, Intel Xeon)."]}